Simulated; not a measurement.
{"film": "amorphous Ga–Zn oxide (Ga:Zn = 1:1)", "defect": "an added N₂ molecule", "series": "N₂ molecules in amorphous Ga–Zn oxide (Ga:Zn = 1:1), from site to site", "method": "Plane-wave PAW DFT in our DFT code, at the one k-point (¼, ¼, ¼) and at the film's own fixed lattice. r²SCAN found the structures, with the middle of a smooth cutoff at 330 eV in the searches and then at 540 eV. HSE06, DD-PBE0 and HISS are single points at those structures, at 510 eV. DD-PBE0 has 1/ε∞ = 0.306 of exact exchange, by the film's calculated ε∞, and HISS is a double range-separated hybrid. An even number of electrons was relaxed without spin, and then tested for a lower magnetic state in r²SCAN, but not in the hybrids. \"HSE06, relaxed\" is no single point, but has each structure converged again in HSE06. At each charge DFT relaxed starting structures about the site. Where a first round of those gave a form of the wanted sort, with an even number of electrons, a learned potential proposed more. The lowest form of that sort was taken, which needn't be the lowest in the cell. Where hops were searched, it then settled, step by step, into any lower minimum that it reaches with its charge kept, either over less than 0.2 eV or, if that minimum is no hop away, by a way no higher than its lowest hop. The film wasn't annealed about it. Only whole, neutral N₂ was searched. The first starts lay within about 3.5 Å of the chosen O, and were followed wherever they relaxed to. No dispersion correction was added, which would lower a molecule's energy in the film. Its turning and rattling are treated as harmonic vibrations, which is crude in a wide void. A formation energy counts from the free molecule at rest. The edges are from a 2×2×2 mesh through Γ. Electrons that spread over more than a quarter of the atoms are the band's, and give no value. Atoms' charges and spins, lengths and harmonic wavenumbers are r²SCAN's, the last with all but the defect's own atoms held. A free energy adds the ideal gases, those atoms' modes and an O₂'s spin states, less the chosen O's three modes for each O of the film that those atoms include or replace, and no other change in the film's vibrations or edges. To see whether the glass itself had relaxed, each of r²SCAN's forms was undone and relaxed, which can miss a gain. A form one hop away wasn't, and may include one. It's the end of a hop that was recorded, and others may end lower. In, Ga and Zn count as bonded to O, F or N within 2.65, 2.35 and 2.5 Å, and to Cl within 0.35 more. Two anions are bonded within 2.1 Å, or 2.3 with Cl. A metal's count of O leaves out an added O₂. Its bond to O is broken or made if it passes that length by 0.15 Å on both sides. Coordinates are in Å from the middle of the defect's anions, or from the O that has most of a lone hole, as are a form's distances to the chosen site and to other forms. The film's change leaves out any atom that is added or taken out, with its bonds.", "film's_making": "The film is modelled by 8 cubic, periodic and stoichiometric cells of 162 atoms, with no surface and no hydrogen of their own. A learned potential cooled each from a melt, at 10 K/ps from 1,900 to 700 K, at no pressure. r²SCAN relaxed the cells to zero pressure, though a cube keeps a shear stress of about 1 GPa, and aged them: it put a vacancy (neutral, and +2) or a proton at each O, or a hydride beside each metal atom, relaxed, undid that and relaxed again, and kept any form that was over 0.04 eV lower with no O–O or metal–metal bond. A wider search can still find lower ones. A sputtered or ALD film isn't made so, and its structure may differ.", "known_errors": "At 30 sites of ten such defects in three compositions, r²SCAN's search was repeated with up to twice the starts and other random shakes. Of their 55 forms, 51 kept their energy within 0.05 eV. The other four differed by 0.3 to 0.5 eV (20 to 35% of r²SCAN's mean gap), two each way, so a search can miss a lower form. In cells four times as large, relaxed again in r²SCAN at the lower cutoff and with no new search, 55 formation energies moved by 0.13 eV, and 39 levels by 0.12 (root mean squares; both about 9% of that gap). Those of charged added O, of two holes and of two trapped electrons moved by up to 0.5. At the same structures, 16 r²SCAN levels differed in VASP by 0.04 eV, and 47 formation energies by 0.08 (root mean squares; 3 and 6% of that gap).", "lab_check": "No energy or level of this defect in an amorphous film was compared with a measurement, so those and their trends with composition are unchecked.", "cell": {"atoms": "Ga36 Zn36 O90", "side_Å": 12.7, "film's_density_g/cm³": 5.17}, "site": "cell 5, site 101, an O that was chosen beside its cell's widest void", "cell's_gap_eV": {"r²SCAN": 1.92, "HSE06": 3.17, "DD-PBE0": 4.44, "HISS": 4.1, "HSE06, relaxed": 3.19}, "charges": [{"charge": "0", "starting_structures": "27", "it_is": "an N₂ molecule", "bonds": ["N–N at 1.094 Å"], "its_anions": [{"atom": "N", "its_metals_(and_how_many_O_each_has)": "none", "Bader_charge_e": -0.05}, {"atom": "N", "its_metals_(and_how_many_O_each_has)": "none", "Bader_charge_e": -0.01}], "from_the_chosen_site_Å": 2.74, "film's_change": {"furthest_move": "O by 0.23 Å"}, "atoms_within_3.5_Å_xyz": "N -0.08 -0.04 0.54; N 0.08 0.04 -0.54; O -1.17 -2.30 -0.31; O -2.59 0.77 -0.72; O -0.74 2.50 1.22; O 2.11 1.32 1.45; Ga 2.64 1.26 -0.29; O 2.80 -0.52 -0.73; Zn -2.66 -1.14 -0.64; Zn 1.29 0.06 2.70; O 1.53 2.31 -1.35; Ga -2.38 1.86 0.76; O 1.75 -1.71 2.05; Zn 0.52 1.65 -2.99; Zn 0.33 3.46 -0.23", "its_own_atoms'_wavenumbers_cm⁻¹": [2393, 246, 222, 214, 168, 82], "formation_energy_eV": {"r²SCAN": 0.68, "HSE06": 1.04, "DD-PBE0": 0.99, "HISS": 0.9, "HSE06, relaxed": 1.04}, "to_add_for_a_free_energy_eV": {"against": "1 bar of N₂", "100 °C": 0.59}}], "note_on_the_runs": "A run of rough relaxations has up to four, with the time of all and the steps of the longest.", "run_times": ["rough r²SCAN relaxations of a search, in our DFT code, 9 runs (162 to 164 atoms): 54 to 1,250 s each on 4 vCPUs (AMD EPYC, Intel Xeon).", "relaxations with a learned potential, and not DFT (164 atoms): 7 s on one shared H100.", "r²SCAN relaxation and single point, in our DFT code, 2 runs (162 to 164 atoms): 185 to 517 s each on 8 vCPUs (AMD EPYC, Intel Xeon).", "single points in HSE06, DD-PBE0, HISS, with the search for lower states, in our DFT code, 2 runs (162 to 164 atoms): 40 to 45 s each on one H100.", "HSE06 relaxation and single point, in our DFT code, 2 runs (162 to 164 atoms): 22 to 33 s each on one H100.", "r²SCAN force constants by finite differences, in our DFT code, 2 runs (162 to 164 atoms): 264 to 344 s each on 8 vCPUs (AMD EPYC, Intel Xeon).", "the molecule N₂ in each method, with its modes, in our DFT code (2 atoms): 127 s on 8 vCPUs (AMD EPYC).", "single points in r²SCAN, HSE06, DD-PBE0, HISS, with the search for lower states, in our DFT code (162 atoms): 117 s on one H100.", "single points in HSE06, with the search for lower states, in our DFT code (162 atoms): 39 s on one H100."]}